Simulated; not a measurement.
{"series": "Local modes of Zr_La–O_i in hexagonal La₂O₃, by charge", "what_changes": "the charge", "about": "These values are gathered from the members' own records, and the series may have further members that aren't given here. A pair of members is compared in the methods that have both. The methods disagree on it if two put it in opposite orders, each by more than any stated margin, and it's otherwise too close to tell if one is within that margin. Signs are counted likewise. A percentage is null where the mean size is within the margin. Agreement between methods doesn't show that they're right.", "quantities": [{"quantity": "the harmonic wavenumber of the highest local vibrational mode of the defect's light atoms and their neighbours, in cm⁻¹", "methods_and_checks": ["Plane-wave PAW DFT in VASP, by finite displacements, in cells of 64 to 224 sites. Each method relaxes the defect itself, on one fixed lattice. A mode counts as local only outside the host's phonon bands, so a defect with none may still vibrate faster than one whose mode lies in a gap between them. Another method's value is for the mode that is highest in r²SCAN, though it may not be that method's own highest. It's r²SCAN's value times their ratio, which may be from a smaller cell or fewer k-points. A small v is a vacancy. For modes of heavier atoms, r²SCAN passed a check against 45 measured lines in semiconductors, with none in an oxide. It found no mode for one. Its harmonic values of the rest were 2.0% off on average and 9% at worst, and its changes between defects in one host were 8% off, with the right sign in 269 of the 270 that were over 3%. HSE06 was about 2% off, and PBEsol and RPBE 3 to 4% too low."], "members": [{"member": "-1", "note": "In r²SCAN it lies 34% above the host's phonon bands. The light atom with the largest share is O (67%), which is nearest to Zr at 1.93 Å and O at 2.43 Å.", "r²SCAN": 742.0, "HSE06": 747.0, "PBEsol": 712.0, "RPBE": 724.0}, {"member": "+1", "note": "In r²SCAN it lies 66% above the host's phonon bands. The light atom with the largest share is O (52%), which is nearest to O at 1.46 Å and Zr at 2.27 Å.", "r²SCAN": 917.0, "HSE06": 1008.0, "PBEsol": 887.0, "RPBE": 870.0}, {"member": "+2", "note": "In r²SCAN it lies 83% above the host's phonon bands. The light atom with the largest share is O (48%), which is nearest to O at 1.37 Å and Zr at 2.28 Å.", "r²SCAN": 1010.0, "HSE06": 1206.0}], "agreement": {"margin": 10.0, "all methods": {"on_each_member's_sign": {"agree": 3, "disagree": 0}, "on_each_pair's_order": {"agree": 3, "disagree": 0}}, "HSE06 against r²SCAN": {"on_each_member's_sign": {"agree": 3, "disagree": 0}, "on_each_pair's_order": {"agree": 3, "disagree": 0}, "mean_difference": 97.3, "mean_absolute_difference_as_percent_of_the_mean_size": 10.9, "mean_absolute_difference_in_changes_between_members_as_percent_of_their_mean_size": 71.3}, "PBEsol against r²SCAN": {"on_each_member's_sign": {"agree": 2, "disagree": 0}, "on_each_pair's_order": {"agree": 1, "disagree": 0}, "mean_difference": -30.0, "mean_absolute_difference_as_percent_of_the_mean_size": 3.6, "mean_absolute_difference_in_changes_between_members_as_percent_of_their_mean_size": 0.0}, "RPBE against r²SCAN": {"on_each_member's_sign": {"agree": 2, "disagree": 0}, "on_each_pair's_order": {"agree": 1, "disagree": 0}, "mean_difference": -32.5, "mean_absolute_difference_as_percent_of_the_mean_size": 3.9, "mean_absolute_difference_in_changes_between_members_as_percent_of_their_mean_size": 16.6}}}]}